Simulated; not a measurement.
{"reaction": "ZnCl2 + SiH(CH3)3 → ZnHCl + SiCl(CH3)3", "what": "Exchange of ligands in the gas: Cl on Zn changes places with H on the Si of SiH(CH3)3.", "about": "One reaction of two uncharged molecules in the gas. The first is a precursor for atomic layer or chemical vapour deposition, a fragment of one or the product of its earlier exchanges, and the other a co-reactant, etchant, by-product or radical that it may meet. Such reactions run where doses overlap, and are only analogues of those on a surface. The reaction was listed by rule, so the same pair may react faster in another way, and its molecules may never have been made. Each is taken as a monomer, though some, such as BH3 and many of Al's, dimerise. Formulas show which atoms are joined, and no multiple bonds.", "method": {"program": "PySCF 2.15.1, in Gaussian basis sets with density fitting. Elements beyond Kr have scalar-relativistic core potentials, and lighter ones no relativity.", "search": "The learned potential OrbMol-v2 searched each molecule's shapes, conformers and spins. It sought the path from random guesses with the bonds half made, and by drawing the free molecules together, and followed each saddle down on both sides. Isomers of one complex are taken to interconvert freely.", "structures": "The lowest few forms of each molecule and the lowest path's saddles were relaxed in ωB97X-D3(BJ), in def2-TZVP with def2-SVP on C and H. So were that path's intermediates, and the reactants' complex and the deepest one where the potential binds them by over 34 kJ/mol, in one whole spin. That functional also gave the harmonic vibrations (by finite differences), the dipoles, the Mayer bond orders and the Hirshfeld charges, whose free atoms are spherical, spin-restricted Hartree–Fock ones.", "energies": "Single points on those structures in def2-TZVPD, with no counterpoise correction. ωB97M-V is the main method, and each molecule has the spin that is lowest in it. Open shells are unrestricted, and so is a singlet saddle, pair's complex or molecule with a partly filled d shell, where ωB97X-D3(BJ) finds that lower. Those states were tested for stability only in that functional, from which the others start. The d⁰ molecules of Cr, Ru and Os were tested too, unless a doubt says otherwise, but are taken as open shells only where all four functionals prefer that by 8 kJ/mol or more, since exact exchange favours it. Other singlet molecules are restricted and untested. r²SCAN has no exact exchange, and usually puts barriers too low. Spin–orbit coupling is left out, but for the levels of free O, OH and halogen atoms, which are from separate first-order PBE0 runs in our DFT code.", "CCSD(T)": "On restricted Hartree–Fock orbitals with a frozen core, in def2-TZVPP, plus MP2's change on going to def2-QZVPP. It isn't extrapolated to a complete basis. Transition metals' outer s and p shells, and the d shells of Ga to Br and In to I, are correlated in these valence bases with no counterpoise correction, which overbinds their saddles and complexes (by up to 26 kJ/mol, or 39%, in a few tests in MP2).", "thermal_terms": "Ideal gases at 1 bar, of rigid rotors with unscaled harmonic vibrations, each in one conformer. The entropy of modes under about 100 cm⁻¹ is damped by Grimme's formula. All the methods share these terms.", "rates": "Transition-state theory from the free reactants over each saddle, with Eckart's tunnelling. That is in series with their meeting, as hard spheres 5 Å across, and with the products' parting, by detailed balance with such a meeting (or for a single product, with its falling apart at kT/h). They're forward rates, in the limit of high pressure, with any complex in a steady state. An error of 10 kJ/mol changes one eightfold at 300 °C. The shared entropies' error can be tenfold too, and isn't in the spread."}, "known_errors": ["Against measurements on small molecules, ωB97M-V missed three of our five marks. Its reaction enthalpies are off by 7 kJ/mol on average (8%) in 27 cases with no transition metal, which passed, and by 20 (24%) in 14 with one, which missed. Its 16 rates of abstraction are off threefold on average, which passed. Its 12 other rates are off twentyfold, and their changes between like cases by 106%, which missed. The worst are its only two of transition metals: Ti(NMe2)4 with NH3 is ten million times too slow, for no known reason, and Fe(CO)4 with H2, which changes spin, 20,000 times too fast. Its 20 activation energies are off by 7 kJ/mol (42%), which missed. In that order CCSD(T), which lacks that Ti case, is off by 6%, 16%, elevenfold, eightfold and 21%. Four more cases have no calculated rate. Nearly all the rates are of silanes and germanes, and none is of Mo, W, Ru, Rh or Ir, nor of an exchange between centres, a silylation, an addition to an oxo or a transfer of O.", "In 47 random cases with a rate, most of them small, a separate search from other random starts gave one over ten times higher in 1 (2%), by 300,000 times, and over ten times lower in 2.", "DFT refines only the potential's lowest saddle for a stage, unless that fails. "], "molecules": {"ZnCl2": {"spin": "singlet", "reacting_bonds": ["Zn–Cl 2.08 Å, order 1.10"], "charges_e": ["Zn +0.56"], "dipole_D": 0.03, "symmetry_number": 2}, "SiH(CH3)3": {"spin": "singlet", "reacting_bonds": ["Si–H 1.49 Å, order 0.94"], "charges_e": ["Si +0.36"], "dipole_D": 0.64, "symmetry_number": 3}, "ZnHCl": {"spin": "singlet", "reacting_bonds": ["Zn–H 1.52 Å, order 0.96"], "charges_e": ["Zn +0.45"], "dipole_D": 1.77, "symmetry_number": 1}, "SiCl(CH3)3": {"spin": "singlet", "reacting_bonds": ["Si–Cl 2.08 Å, order 1.09"], "charges_e": ["Si +0.39"], "dipole_D": 2.32, "symmetry_number": 3}}, "reaction_enthalpy_at_298_K_kJ_mol": {"ωB97M-V": -7.6, "PW6B95-D3(BJ)": -2.3, "PBE0-D3(BJ)": -4.2, "r²SCAN-D4": -7.1, "CCSD(T)": 3.9, "range": "11.5 kJ/mol, of values near zero", "signs": "differ"}, "of_which_zero_point_kJ_mol": -3.5, "reaction_entropy_at_298_K_J_mol_K": 1.3, "ωB97M-V_reaction_free_energy_at_1_bar_kJ_mol": {"100 °C": -8.4, "200 °C": -9.0, "300 °C": -9.8, "400 °C": -10.7}, "paths": [{"whole_spin": "singlet", "tries": 128, "path": "The lowest found. A lower one may exist.", "stages": [{"saddle_between": "the reactants' complex and the products' complex, by descents on the potential, whose saddle is like this one", "imaginary_mode_cm-1": "193i", "enthalpy_over_the_free_reactants_at_298_K_kJ_mol": {"ωB97M-V": 74.5, "PW6B95-D3(BJ)": 72.0, "PBE0-D3(BJ)": 66.6, "r²SCAN-D4": 64.3, "CCSD(T)": 76.7, "range": "12.4 kJ/mol, 18% of their mean size", "signs": "agree"}, "of_which_zero_point_kJ_mol": 1.0, "entropy_at_298_K_J_mol_K": -144.1, "parting": ["Zn–Cl 2.26 Å, order 0.63", "Si–H 1.79 Å, order 0.37"], "forming": ["Zn–H 1.62 Å, order 0.57", "Si–Cl 2.52 Å, order 0.47"], "other_bonds_between_the_two": ["Zn–Si 2.94 Å, order 0.18"], "charge_on_the_first_reactants_atoms_e": -0.07, "structure_Å": "Zn 0.00 0.00 0.00; Cl -0.82 -0.35 2.08; Cl -0.24 1.57 -1.40; C 2.48 -1.49 2.09; H 3.00 -2.12 2.83; H 2.36 -0.49 2.54; H 3.10 -1.40 1.19; Si 0.81 -2.24 1.72; H 0.78 -1.42 0.13; C 0.80 -3.74 0.60; H 1.49 -3.63 -0.25; H 1.07 -4.64 1.18; H -0.21 -3.90 0.20; C 0.08 -2.89 3.32; H 0.67 -3.77 3.62; H -0.97 -3.21 3.19; H 0.11 -2.15 4.13"}], "lowest_complexes_found": [{"what": "the reactants' complex", "enthalpy_over_the_free_reactants_at_298_K_kJ_mol": {"ωB97M-V": -32.9, "PW6B95-D3(BJ)": -34.6, "PBE0-D3(BJ)": -38.2, "r²SCAN-D4": -40.5, "range": "7.6 kJ/mol, 21% of their mean size", "signs": "agree"}, "entropy_at_298_K_J_mol_K": -120.2, "parting": ["Zn–Cl 2.13 Å, order 1.01", "Si–H 1.53 Å, order 0.71"], "forming": ["Zn–H 1.90 Å, order 0.23", "Si–Cl 3.86 Å, order 0.00"], "other_bonds_between_the_two": ["Zn–Si 2.91 Å, order 0.16"], "charge_on_the_first_reactants_atoms_e": -0.15}]}], "rates": {"°C": [100, 200, 300, 400], "log10_rate_constant_cm3_per_molecule_and_s": {"ωB97M-V": [-24.4, -22.1, -20.6, -19.5], "PW6B95-D3(BJ)": [-24.1, -21.9, -20.4, -19.3], "PBE0-D3(BJ)": [-23.3, -21.3, -19.9, -18.9], "r²SCAN-D4": [-23.0, -21.0, -19.7, -18.7], "CCSD(T)": [-24.8, -22.4, -20.8, -19.7], "range": [1.8, 1.4, 1.1, 1.0]}, "ωB97M-V_log10_chance_per_collision": [-14.9, -12.7, -11.2, -10.1], "ωB97M-V_limited_at_300_°C_by": "a saddle", "ωB97M-V_tunnelling_factor_at_the_highest_saddle": [1.0, 1.0, 1.0, 1.0]}, "run_times": ["search over shapes, conformers and spins, with the learned potential OrbMol-v2, 4 runs (3 to 14 atoms): 11 to 29 s each on 4 vCPUs (AMD EPYC, Intel Xeon).", "ωB97X-D3(BJ) relaxations and vibrations, and single points in four functionals, in PySCF, 3 runs (3 to 14 atoms): 38 to 213 s each on 4 vCPUs (AMD EPYC, Intel Xeon).", "ωB97X-D3(BJ) relaxations and vibrations, and single points in four functionals, in PySCF (14 atoms): 279 s on 8 vCPUs (Intel Xeon).", "search for a reaction's path, with the learned potential OrbMol-v2, 2 runs (17 atoms): 470 to 798 s each on 16 vCPUs (AMD EPYC).", "ωB97X-D3(BJ) saddle search and vibrations, and single points in four functionals, in PySCF (17 atoms): 959 s on 8 vCPUs (Intel Xeon).", "ωB97X-D3(BJ) relaxation of a complex, its vibrations, and single points in four functionals, in PySCF (17 atoms): 1,080 s on 8 vCPUs (AMD EPYC).", "CCSD(T) in a triple-zeta basis, and MP2 in that and a quadruple-zeta one, in PySCF (17 atoms): 3,101 s on 32 vCPUs (Intel Xeon).", "CCSD(T) in a triple-zeta basis, and MP2 in that and a quadruple-zeta one, in PySCF, 2 runs (3 atoms): 51 to 117 s each on 4 vCPUs (Intel Xeon).", "CCSD(T) in a triple-zeta basis, and MP2 in that and a quadruple-zeta one, in PySCF (14 atoms): 525 s on 8 vCPUs (Intel Xeon).", "CCSD(T) in a triple-zeta basis, and MP2 in that and a quadruple-zeta one, in PySCF (14 atoms): 504 s on 16 vCPUs (AMD EPYC)."]}